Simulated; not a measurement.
{"material": "Pmc2₁ AlInN₂(100) [wurtzite (11-20)] on P2₁/m ZrSe₃(001)", "family": "junctions of semiconductors and insulators", "design": {"substrate": "ZrSe3", "film": "AlInN2", "fit": 1}, "method": "One abrupt interface between two stoichiometric slabs in vacuum, at 0 K, with the film strained to the substrate. Indices are on the axes of each space group's standard setting. Each crystal was relaxed beforehand in r²SCAN+rVV10 in VASP. The learned potential PET-MAD ranked its faces and endings, and with D3 chose the arrangement, and but for magnetic metals and some other magnets set the film's thinning and inner displacements and each slab's far face, which DFT holds as they are. r²SCAN+rVV10 in our DFT code (PAW, 480 eV, dipole correction) relaxed up to 6 Å on each side of the interface, and the same atoms of each slab alone, for up to three pairs of endings. The values are those of the pair with the highest work of separation less the cost of its two cuts, which is the potential's less what the bare slabs gain in DFT. Band edges are those of the unstrained bulk crystals in HSE06, plus any spin–orbit shift from r²SCAN in VASP, lined up by the atoms' potentials in each slab's middle, and followed to the interface along any field there.", "check_against_measurements": {"summary": "The valence offsets were compared with published measurements on 103 pairs, whatever face was measured, and the conduction offsets on 40, many of them derived from measured gaps. They were 0.91 and 0.93 eV off (root mean square). Half of the valence offsets were within 0.38 eV, but 19 missed by over 1 eV, and the worst by 3.9 eV. Sorted afterwards, those with a face that is said to be made neutral by a partly filled plane, or with a warning of a field, did no better than predicting no change, and those with a gap of over 6 eV were about 1.2 eV off. The work and the dipole are unchecked. About a fifth of the library was added after this comparison: most of its magnets, ordered alloys and semimetals, every crystal of over 24 atoms, and those with Pr, Nd or a noble gas.", "properties": {"valence offset": {"bar": "missed, with a mean error in a change of 0.92 eV, against a bar of 0.35 and 1.76 for predicting no change", "least_change_taken_as_resolved": "0.95 eV"}, "conduction offset": {"bar": "missed, with a mean error in a change of 0.70 eV, against a bar of 0.35 and 1.42 for predicting no change", "least_change_taken_as_resolved": "0.95 eV"}}}, "warnings": ["Under this face, AlInN₂'s ordered cell has planes with unlike shares of In and Al, where a random alloy's are alike. So its bare levels and the values belong to this ordering and ending, and needn't be the alloy's.", "AlInN₂ is a small ordered cell, which stands for a crystal whose mixed atoms are usually disordered. Its gap and band edges may differ from a random one's by a few tenths of an eV.", "Nothing tests how far the two crystals would react in time, or whether this interface could be grown. Other faces, endings or oxygen contents can give very different values."], "caution": "Some of these results are doubtful; see the notes after them.", "substrate": {"formula": "ZrSe3", "space_group": "P2_1/m", "lattice_lengths_A": [5.418, 3.761, 9.544], "face": "(001)", "cells_in_the_ending": 1, "outer_planes_before_relaxing": "Se₂, Zr at 1.7 Å, Se at 2.6 Å", "on_the_relaxed_bare_face": "each element's outermost atom lies at a depth of 0.0 Å for Se and 1.6 Å for Zr", "hse06_gap_eV": 0.95, "r2scan_rvv10_gap_without_spin_orbit_coupling_eV": 0.56, "spin_orbit_coupling_included": true, "bare_ionisation_energy_eV": 5.71, "bare_electron_affinity_eV": 4.77}, "film": {"formula": "AlInN2", "space_group": "Pmc2_1", "lattice_lengths_A": [3.288, 5.762, 5.368], "face": "(100)", "cells_in_the_ending": 1, "outer_planes_before_relaxing": "In₂N₂, Al₂N₂ at 1.6 Å", "on_the_relaxed_bare_face": "each element's outermost atom lies at a depth of 0.0 Å for N, 0.0 Å for In and 1.6 Å for Al", "note": "The lattice lengths are the unstrained crystal's, and the bare levels the strained film's.", "hse06_gap_eV": 2.51, "r2scan_rvv10_gap_without_spin_orbit_coupling_eV": 1.75, "spin_orbit_coupling_included": true, "bare_ionisation_energy_eV": 5.69, "bare_electron_affinity_eV": 3.18}, "fit": "2 cells of AlInN₂(100) on 3 of ZrSe₃(001), with [001] along [100], in 61.1 Å² and 168 atoms; the film is strained by +0.9% and −2.1% in the plane and +0.7% along its normal", "values": {"valence_offset_eV": 0.31, "conduction_offset_eV": 1.88, "work_of_separation_J_per_m2": 0.46, "shortest_distance_across_A": 2.94, "interface_dipole_eV": 0.29, "alignment": "staggered (type II), with the lower conduction edge in ZrSe₃ and the higher valence edge in AlInN₂"}, "standard_errors": {"valence_offset_eV": 0.2, "conduction_offset_eV": 0.2, "interface_dipole_eV": 0.2}, "definitions": {"valence_offset_eV": "The film's valence edge less the substrate's.", "conduction_offset_eV": "The film's conduction edge less the substrate's.", "work_of_separation_J_per_m2": "The energy to part the interface into two relaxed slabs, with the film still strained.", "shortest_distance_across_A": "The shortest distance between an atom of the substrate and one of the film.", "interface_dipole_eV": "How far joining raises the film's levels against the substrate's, from where a common vacuum level puts them.", "standard_errors": "Rough allowances for tied endings, a field in a slab, charge in r²SCAN's bands or a semimetal's gap on the k-mesh. They aren't statistical, and leave out the method's own error."}, "search": ["the learned potential PET-MAD, with D3's dispersion, relaxed 32 placings of 2 pairs of endings, and has a work of separation of 0.52 J/m² for this one", "ZrSe₃ ends, before relaxing and in one cell of its face, in Se₂, Zr at 1.7 Å, Se at 2.6 Å", "AlInN₂ ends, before relaxing and in one cell of its face, in In₂N₂, Al₂N₂ at 1.6 Å", "AlInN₂'s indices are on its ordered cell's axes, and its (100) is the (11-20) face of its parent wurtzite"], "other_endings": ["in the same DFT with AlInN₂ ending in Al₂N₂, In₂N₂ at 1.6 Å, which ranks 0.11 J/m² behind: valence offset −0.46 eV, conduction offset +1.11 eV, dipole +0.62 eV and work of separation 0.35 J/m², with a bare ionisation energy of 6.79 eV for AlInN₂ and Al–Se nearest across (its joined cell's furthest atom, of Al, moved 0.37 Å)"], "bonding": "shortest distance across 2.94 Å (In–Se, the film's atom first); contacts within 1.17 times their covalent radii and 0.7 Å of both atoms' shortest: In–Se 3.3 per nm² at 2.94–3.05 Å", "structure": {"cell_A": [[0.0, 5.418, 0.0], [-11.283, 0.0, 0.0], [0.0, 0.0, 60.48]], "symbols": "Se Se Zr Se Se Zr Se Se Se Se Zr Se Se Zr Se Se Se Se Zr Se Se Zr Se Se Se Se Zr Se Se Zr Se Se Se Se Zr Se Se Zr Se Se Se Se Zr Se Se Zr Se Se Se Se Zr Se Se Zr Se Se Se Se Zr Se Se Zr Se Se Se Se Zr Se Se Zr Se Se Al Al N N In In N N Al Al N N In In N N Al Al N N In In N N Al Al N N In In N N Al Al N N In In N N Al Al N N In In N N Al Al N N In In N N Al Al N N In In N N Al Al N N In In N N Al Al N N In In N N Al Al N N In In N N Al Al N N In In N N", "substrate_atoms": 72, "positions_from_the_learned_potential_A": [[-6.58, 5.23, 7.11], [-6.59, 2.16, 7.13], [-4.7, 0.98, 8.75], [-4.7, 3.69, 9.74], [-6.58, 0.98, 10.74], [-6.58, 3.69, 11.72], [-4.7, 2.49, 13.33], [-4.7, 4.84, 13.38], [-6.58, 1.06, 16.56], [-6.58, 3.41, 16.62], [-4.7, 2.21, 18.22], [-4.7, 4.92, 19.2], [-6.58, 2.21, 20.21], [-6.58, 4.92, 21.19], [-4.7, 3.72, 22.79], [-4.7, 0.66, 22.85], [-6.58, 2.29, 26.03], [-6.58, 4.64, 26.08], [-4.7, 3.45, 27.69], [-4.68, 0.73, 28.67], [-6.59, 3.44, 29.65], [-6.53, 0.75, 30.65], [-4.76, 4.79, 32.23], [-4.67, 2.03, 32.2], [-2.82, 5.23, 7.11], [-2.83, 2.16, 7.13], [-0.94, 0.98, 8.75], [-0.94, 3.69, 9.74], [-2.82, 0.98, 10.74], [-2.82, 3.69, 11.72], [-0.94, 2.49, 13.33], [-0.94, 4.84, 13.38], [-2.82, 1.06, 16.56], [-2.82, 3.41, 16.62], [-0.94, 2.21, 18.22], [-0.94, 4.92, 19.2], [-2.82, 2.21, 20.21], [-2.82, 4.92, 21.19], [-0.94, 3.72, 22.79], [-0.94, 0.66, 22.85], [-2.82, 2.29, 26.03], [-2.82, 4.64, 26.08], [-0.94, 3.45, 27.69], [-0.96, 0.72, 28.7], [-2.8, 3.43, 29.68], [-2.85, 0.7, 30.7], [-0.83, 5.04, 32.47], [-0.99, 1.96, 32.22], [-10.34, 5.23, 7.11], [-10.35, 2.16, 7.13], [-8.47, 0.98, 8.75], [-8.46, 3.69, 9.74], [-10.34, 0.98, 10.74], [-10.34, 3.69, 11.72], [-8.46, 2.49, 13.33], [-8.46, 4.84, 13.38], [-10.34, 1.06, 16.56], [-10.34, 3.41, 16.62], [-8.46, 2.21, 18.22], [-8.46, 4.92, 19.2], [-10.34, 2.21, 20.21], [-10.34, 4.92, 21.19], [-8.46, 3.72, 22.79], [-8.46, 0.66, 22.85], [-10.34, 2.29, 26.03], [-10.34, 4.64, 26.08], [-8.46, 3.45, 27.69], [-8.45, 0.76, 28.68], [-10.34, 3.45, 29.68], [-10.34, 0.76, 30.65], [-8.42, 4.96, 32.16], [-8.46, 1.9, 32.38], [-0.88, 1.8, 53.06], [-2.28, 4.5, 53.06], [-0.8, 0.04, 53.37], [-2.36, 2.75, 53.37], [-11.01, 4.6, 51.76], [-3.44, 1.89, 51.76], [-11.13, 2.42, 51.64], [-3.32, 5.13, 51.64], [-0.68, 1.86, 50.0], [-2.48, 4.56, 50.0], [-0.79, 5.39, 50.05], [-2.38, 2.67, 50.04], [-11.04, 4.58, 48.38], [-3.41, 1.84, 48.38], [-11.12, 2.4, 48.38], [-3.32, 5.08, 48.38], [-0.67, 1.87, 46.72], [-2.5, 4.55, 46.72], [-0.82, 5.4, 46.72], [-2.37, 2.67, 46.72], [-11.04, 4.58, 45.07], [-3.41, 1.84, 45.07], [-11.12, 2.4, 45.07], [-3.32, 5.08, 45.07], [-0.67, 1.87, 43.41], [-2.5, 4.55, 43.41], [-0.82, 5.4, 43.41], [-2.37, 2.67, 43.41], [-11.04, 4.58, 41.76], [-3.41, 1.84, 41.76], [-11.12, 2.4, 41.76], [-3.32, 5.08, 41.76], [-0.67, 1.87, 40.1], [-2.5, 4.55, 40.1], [-0.82, 5.4, 40.1], [-2.37, 2.67, 40.1], [-11.04, 4.59, 38.43], [-3.42, 1.87, 38.43], [-11.13, 2.41, 38.48], [-3.34, 5.11, 38.49], [-0.67, 1.91, 36.79], [-2.51, 4.62, 36.82], [-0.83, 0.02, 36.79], [-2.36, 2.73, 36.78], [-11.04, 4.55, 35.17], [-3.5, 1.84, 35.21], [-11.1, 2.48, 35.25], [-3.35, 5.21, 35.28], [-6.52, 1.8, 53.06], [-7.92, 4.5, 53.06], [-6.44, 0.04, 53.37], [-8.01, 2.75, 53.37], [-5.37, 4.6, 51.76], [-9.08, 1.89, 51.76], [-5.48, 2.42, 51.64], [-8.96, 5.13, 51.64], [-6.33, 1.86, 50.0], [-8.12, 4.56, 50.0], [-6.43, 5.39, 50.05], [-8.02, 2.67, 50.04], [-5.4, 4.58, 48.38], [-9.05, 1.84, 48.38], [-5.48, 2.4, 48.38], [-8.96, 5.08, 48.38], [-6.31, 1.87, 46.72], [-8.14, 4.55, 46.72], [-6.46, 5.4, 46.72], [-8.01, 2.67, 46.72], [-5.4, 4.58, 45.07], [-9.05, 1.84, 45.07], [-5.48, 2.4, 45.07], [-8.96, 5.08, 45.07], [-6.31, 1.87, 43.41], [-8.14, 4.55, 43.41], [-6.46, 5.4, 43.41], [-8.01, 2.67, 43.41], [-5.4, 4.58, 41.76], [-9.05, 1.84, 41.76], [-5.48, 2.4, 41.76], [-8.96, 5.08, 41.76], [-6.31, 1.87, 40.1], [-8.14, 4.55, 40.1], [-6.46, 5.4, 40.1], [-8.01, 2.67, 40.1], [-5.42, 4.59, 38.42], [-9.06, 1.86, 38.43], [-5.5, 2.41, 38.48], [-8.96, 5.1, 38.48], [-6.32, 1.9, 36.8], [-8.16, 4.6, 36.78], [-6.48, 0.02, 36.74], [-8.01, 2.72, 36.77], [-5.32, 4.57, 35.15], [-9.13, 1.84, 35.17], [-5.46, 2.51, 35.28], [-9.06, 5.19, 35.28]], "relaxed_positions_A": [[-6.58, 5.23, 7.11], [-6.59, 2.16, 7.13], [-4.7, 0.98, 8.75], [-4.7, 3.69, 9.74], [-6.58, 0.98, 10.74], [-6.58, 3.69, 11.72], [-4.7, 2.49, 13.33], [-4.7, 4.84, 13.38], [-6.58, 1.06, 16.56], [-6.58, 3.41, 16.62], [-4.7, 2.21, 18.22], [-4.7, 4.92, 19.2], [-6.58, 2.21, 20.21], [-6.58, 4.92, 21.19], [-4.7, 3.72, 22.79], [-4.7, 0.66, 22.85], [-6.58, 2.29, 26.03], [-6.58, 4.64, 26.08], [-4.7, 3.45, 27.69], [-4.69, 0.73, 28.65], [-6.58, 3.46, 29.67], [-6.59, 0.76, 30.62], [-4.78, 4.99, 32.27], [-4.66, 1.93, 32.2], [-2.82, 5.23, 7.11], [-2.83, 2.16, 7.13], [-0.94, 0.98, 8.75], [-0.94, 3.69, 9.74], [-2.82, 0.98, 10.74], [-2.82, 3.69, 11.72], [-0.94, 2.49, 13.33], [-0.94, 4.84, 13.38], [-2.82, 1.06, 16.56], [-2.82, 3.41, 16.62], [-0.94, 2.21, 18.22], [-0.94, 4.92, 19.2], [-2.82, 2.21, 20.21], [-2.82, 4.92, 21.19], [-0.94, 3.72, 22.79], [-0.94, 0.66, 22.85], [-2.82, 2.29, 26.03], [-2.82, 4.64, 26.08], [-0.94, 3.45, 27.69], [-0.93, 0.73, 28.67], [-2.82, 3.43, 29.68], [-2.81, 0.71, 30.64], [-0.9, 5.03, 32.43], [-0.96, 1.96, 32.22], [-10.34, 5.23, 7.11], [-10.35, 2.16, 7.13], [-8.47, 0.98, 8.75], [-8.46, 3.69, 9.74], [-10.34, 0.98, 10.74], [-10.34, 3.69, 11.72], [-8.46, 2.49, 13.33], [-8.46, 4.84, 13.38], [-10.34, 1.06, 16.56], [-10.34, 3.41, 16.62], [-8.46, 2.21, 18.22], [-8.46, 4.92, 19.2], [-10.34, 2.21, 20.21], [-10.34, 4.92, 21.19], [-8.46, 3.72, 22.79], [-8.46, 0.66, 22.85], [-10.34, 2.29, 26.03], [-10.34, 4.64, 26.08], [-8.46, 3.45, 27.69], [-8.48, 0.76, 28.65], [-10.34, 3.45, 29.68], [-10.34, 0.75, 30.67], [-8.45, 4.94, 32.18], [-8.45, 1.9, 32.37], [-0.89, 1.8, 53.11], [-2.29, 4.51, 53.11], [-0.81, 0.05, 53.43], [-2.37, 2.76, 53.42], [-11.02, 4.61, 51.82], [-3.45, 1.89, 51.82], [-11.13, 2.43, 51.7], [-3.33, 5.13, 51.7], [-0.69, 1.87, 50.05], [-2.49, 4.57, 50.06], [-0.8, 5.39, 50.1], [-2.39, 2.68, 50.1], [-11.05, 4.59, 48.43], [-3.42, 1.85, 48.43], [-11.13, 2.41, 48.43], [-3.33, 5.08, 48.43], [-0.68, 1.88, 46.78], [-2.5, 4.56, 46.78], [-0.83, 5.41, 46.78], [-2.38, 2.67, 46.78], [-11.05, 4.59, 45.12], [-3.42, 1.85, 45.12], [-11.13, 2.41, 45.12], [-3.33, 5.08, 45.12], [-0.68, 1.88, 43.47], [-2.5, 4.56, 43.47], [-0.83, 5.41, 43.47], [-2.38, 2.67, 43.47], [-11.05, 4.59, 41.81], [-3.42, 1.85, 41.81], [-11.13, 2.41, 41.81], [-3.33, 5.08, 41.81], [-0.68, 1.88, 40.16], [-2.5, 4.56, 40.16], [-0.83, 5.41, 40.16], [-2.38, 2.67, 40.16], [-11.06, 4.58, 38.49], [-3.42, 1.86, 38.5], [-11.14, 2.4, 38.52], [-3.34, 5.1, 38.53], [-0.67, 1.89, 36.84], [-2.51, 4.6, 36.86], [-0.83, 0.01, 36.82], [-2.35, 2.72, 36.83], [-11.04, 4.53, 35.22], [-3.47, 1.81, 35.28], [-11.12, 2.45, 35.27], [-3.36, 5.16, 35.29], [-6.53, 1.8, 53.11], [-7.93, 4.51, 53.11], [-6.45, 0.05, 53.43], [-8.01, 2.76, 53.42], [-5.38, 4.61, 51.82], [-9.09, 1.89, 51.82], [-5.49, 2.43, 51.7], [-8.97, 5.13, 51.7], [-6.33, 1.87, 50.05], [-8.13, 4.57, 50.06], [-6.44, 5.39, 50.1], [-8.03, 2.68, 50.1], [-5.41, 4.59, 48.43], [-9.06, 1.85, 48.43], [-5.49, 2.41, 48.43], [-8.97, 5.08, 48.43], [-6.32, 1.88, 46.78], [-8.15, 4.56, 46.78], [-6.47, 5.41, 46.78], [-8.02, 2.67, 46.78], [-5.41, 4.59, 45.12], [-9.06, 1.85, 45.12], [-5.49, 2.41, 45.12], [-8.97, 5.08, 45.12], [-6.32, 1.88, 43.47], [-8.15, 4.56, 43.47], [-6.47, 5.41, 43.47], [-8.02, 2.67, 43.47], [-5.41, 4.59, 41.81], [-9.06, 1.85, 41.81], [-5.49, 2.41, 41.81], [-8.97, 5.08, 41.81], [-6.32, 1.88, 40.16], [-8.15, 4.56, 40.16], [-6.47, 5.41, 40.16], [-8.02, 2.67, 40.16], [-5.43, 4.58, 38.49], [-9.05, 1.86, 38.49], [-5.5, 2.4, 38.52], [-8.97, 5.1, 38.52], [-6.32, 1.89, 36.84], [-8.17, 4.59, 36.83], [-6.49, 0.01, 36.8], [-8.01, 2.71, 36.81], [-5.35, 4.52, 35.26], [-9.13, 1.83, 35.23], [-5.46, 2.45, 35.29], [-9.05, 5.17, 35.29]], "largest_force_eV_per_A": 0.123}, "notes_on_the_results": {"warnings": ["In r²SCAN's narrower gaps the two crystals' bands overlap, so charge that passes between them may make the offsets too small."]}, "run_times": ["structure search with the learned potential PET-MAD and D3 (168 atoms): 373 s on 16 vCPUs (AMD EPYC).", "r²SCAN+rVV10 potentials and edges of a bulk crystal in our DFT code, 2 runs (8 atoms): 5 to 10 s each on 16 vCPUs (AMD EPYC).", "HSE06 band edges of a bulk crystal in our DFT code, 2 runs (8 atoms): 9 s each on 16 vCPUs (AMD EPYC).", "r²SCAN+rVV10 relaxation of a slab in our DFT code, 5 runs (72 to 168 atoms): 70 to 2,385 s each on 16 vCPUs (AMD EPYC).", "r²SCAN+rVV10 single point of a slab in our DFT code, 5 runs (72 to 168 atoms): 41 to 230 s each on 16 vCPUs (AMD EPYC)."]}